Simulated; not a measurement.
{"reaction": "IrHF5 + AlH3 → IrH2F4 + AlH2F", "what": "Exchange of ligands in the gas: F on Ir changes places with H on the Al of AlH3.", "about": "One reaction of two uncharged molecules in the gas. The first is a precursor for atomic layer or chemical vapour deposition, a fragment of one or the product of its earlier exchanges, and the other a co-reactant, etchant, by-product or radical that it may meet. Such reactions run where doses overlap, and are only analogues of those on a surface. The reaction was listed by rule, so the same pair may react faster in another way, and its molecules may never have been made. Each is taken as a monomer, though some, such as BH3 and many of Al's, dimerise. Formulas show which atoms are joined, and no multiple bonds.", "method": {"program": "PySCF 2.15.1, in Gaussian basis sets with density fitting. Elements beyond Kr have scalar-relativistic core potentials, and lighter ones no relativity.", "search": "The learned potential OrbMol-v2 searched each molecule's shapes, conformers and spins. It sought the path from random guesses with the bonds half made, and by drawing the free molecules together, and followed each saddle down on both sides. Isomers of one complex are taken to interconvert freely.", "structures": "The lowest few forms of each molecule and the lowest path's saddles were relaxed in ωB97X-D3(BJ), in def2-TZVP with def2-SVP on C and H. So were that path's intermediates, and the reactants' complex and the deepest one where the potential binds them by over 34 kJ/mol, in one whole spin. That functional also gave the harmonic vibrations (by finite differences), the dipoles, the Mayer bond orders and the Hirshfeld charges, whose free atoms are spherical, spin-restricted Hartree–Fock ones.", "energies": "Single points on those structures in def2-TZVPD, with no counterpoise correction. ωB97M-V is the main method, and each molecule has the spin that is lowest in it. Open shells are unrestricted, and so is a singlet saddle, pair's complex or molecule with a partly filled d shell, where ωB97X-D3(BJ) finds that lower. Those states were tested for stability only in that functional, from which the others start. The d⁰ molecules of Cr, Ru and Os were tested too, unless a doubt says otherwise, but are taken as open shells only where all four functionals prefer that by 8 kJ/mol or more, since exact exchange favours it. Other singlet molecules are restricted and untested. r²SCAN has no exact exchange, and usually puts barriers too low. Spin–orbit coupling is left out, but for the levels of free O, OH and halogen atoms, which are from separate first-order PBE0 runs in our DFT code.", "CCSD(T)": "On restricted Hartree–Fock orbitals with a frozen core, in def2-TZVPP, plus MP2's change on going to def2-QZVPP. It isn't extrapolated to a complete basis. Transition metals' outer s and p shells, and the d shells of Ga to Br and In to I, are correlated in these valence bases with no counterpoise correction, which overbinds their saddles and complexes (by up to 26 kJ/mol, or 39%, in a few tests in MP2).", "thermal_terms": "Ideal gases at 1 bar, of rigid rotors with unscaled harmonic vibrations, each in one conformer. The entropy of modes under about 100 cm⁻¹ is damped by Grimme's formula. All the methods share these terms.", "rates": "Transition-state theory from the free reactants over each saddle, with Eckart's tunnelling. That is in series with their meeting, as hard spheres 5 Å across, and with the products' parting, by detailed balance with such a meeting (or for a single product, with its falling apart at kT/h). They're forward rates, in the limit of high pressure, with any complex in a steady state. An error of 10 kJ/mol changes one eightfold at 300 °C. The shared entropies' error can be tenfold too, and isn't in the spread."}, "known_errors": ["Against measurements on small molecules, ωB97M-V missed three of our five marks. Its reaction enthalpies are off by 7 kJ/mol on average (8%) in 27 cases with no transition metal, which passed, and by 20 (24%) in 14 with one, which missed. Its 16 rates of abstraction are off threefold on average, which passed. Its 12 other rates are off twentyfold, and their changes between like cases by 106%, which missed. The worst are its only two of transition metals: Ti(NMe2)4 with NH3 is ten million times too slow, for no known reason, and Fe(CO)4 with H2, which changes spin, 20,000 times too fast. Its 20 activation energies are off by 7 kJ/mol (42%), which missed. In that order CCSD(T), which lacks that Ti case, is off by 6%, 16%, elevenfold, eightfold and 21%. Four more cases have no calculated rate. Nearly all the rates are of silanes and germanes, and none is of Mo, W, Ru, Rh or Ir, nor of an exchange between centres, a silylation, an addition to an oxo or a transfer of O.", "In 47 random cases with a rate, most of them small, a separate search from other random starts gave one over ten times higher in 1 (2%), by 300,000 times, and over ten times lower in 2.", "DFT refines only the potential's lowest saddle for a stage, unless that fails. "], "molecules": {"IrHF5": {"spin": "quartet", "reacting_bonds": ["Ir–F 1.91 Å, order 0.77"], "charges_e": ["Ir +0.77"], "dipole_D": 2.1, "symmetry_number": 4}, "AlH3": {"spin": "singlet", "reacting_bonds": ["Al–H 1.59 Å, order 0.95"], "charges_e": ["Al +0.49"], "dipole_D": 0.0, "symmetry_number": 6}, "IrH2F4": {"spin": "doublet", "reacting_bonds": ["Ir–H 1.54 Å, order 0.81"], "charges_e": ["Ir +0.66"], "dipole_D": 2.04, "symmetry_number": 2}, "AlH2F": {"spin": "singlet", "reacting_bonds": ["Al–F 1.66 Å, order 1.08"], "charges_e": ["Al +0.61"], "dipole_D": 1.37, "symmetry_number": 2}}, "reaction_enthalpy_at_298_K_kJ_mol": {"ωB97M-V": -345.8, "PW6B95-D3(BJ)": -325.9, "PBE0-D3(BJ)": -312.6, "r²SCAN-D4": -266.3, "CCSD(T)": -353.7, "range": "87.4 kJ/mol, 27% of their mean size", "signs": "agree"}, "of_which_zero_point_kJ_mol": 6.0, "reaction_entropy_at_298_K_J_mol_K": 16.0, "ωB97M-V_reaction_free_energy_at_1_bar_kJ_mol": {"100 °C": -352.0, "200 °C": -354.1, "300 °C": -356.1, "400 °C": -358.2}, "paths": [{"whole_spin": "doublet", "tries": 240, "path": "None was found, which doesn't show that the reaction is slow."}, {"whole_spin": "quartet", "tries": 88, "path": "The lowest found. A lower one may exist.", "stages": [{"saddle_between": "the reactants' complex and an intermediate that of the reacting bonds has only the old Ir–F and the new Al–F, by descents in DFT", "imaginary_mode_cm-1": "324i", "enthalpy_over_the_free_reactants_at_298_K_kJ_mol": {"ωB97M-V": -296.9, "PW6B95-D3(BJ)": -285.5, "PBE0-D3(BJ)": -271.7, "r²SCAN-D4": -245.8, "CCSD(T)": -299.0, "range": "53.2 kJ/mol, 19% of their mean size", "signs": "agree"}, "of_which_zero_point_kJ_mol": -2.1, "entropy_at_298_K_J_mol_K": -137.1, "parting": ["Ir–F 2.19 Å, order 0.19", "Al–H 2.23 Å, order 0.20"], "forming": ["Ir–H 4.59 Å, order 0.00", "Al–F 1.79 Å, order 0.69"], "other_bonds_between_the_two": ["F–Al 1.88 Å, order 0.53"], "charge_on_the_first_reactants_atoms_e": -0.11, "spin_on_them": 2.01, "structure_Å": "Ir 0.00 0.00 0.00; F -2.09 0.16 -0.63; F -0.40 -1.55 0.87; F 0.78 -0.92 -1.42; F 0.33 1.62 -0.78; F -1.00 0.98 1.44; H 1.41 0.00 0.63; Al -2.75 1.05 0.77; H -2.96 2.56 2.40; H -3.66 0.08 1.63; H -3.05 2.54 0.32"}, {"no_way_in": "The potential has a fall into an intermediate, but in ωB97X-D3(BJ) that starts 168 kJ/mol above the free products in their lowest states, so it says nothing of their barrier."}], "lowest_complexes_found": [{"what": "the reactants' complex", "enthalpy_over_the_free_reactants_at_298_K_kJ_mol": {"ωB97M-V": -305.2, "PW6B95-D3(BJ)": -293.1, "PBE0-D3(BJ)": -281.4, "r²SCAN-D4": -256.3, "range": "48.9 kJ/mol, 17% of their mean size", "signs": "agree"}, "entropy_at_298_K_J_mol_K": -139.4, "parting": ["Ir–F 2.20 Å, order 0.18", "Al–H 1.67 Å, order 0.70"], "forming": ["Ir–H 3.97 Å, order 0.00", "Al–F 1.78 Å, order 0.72"], "other_bonds_between_the_two": ["F–Al 1.92 Å, order 0.49"], "charge_on_the_first_reactants_atoms_e": -0.12, "spin_on_them": 2.03}, {"what": "an intermediate that of the reacting bonds has only the old Ir–F and the new Al–F", "enthalpy_over_the_free_reactants_at_298_K_kJ_mol": {"ωB97M-V": -299.9, "PW6B95-D3(BJ)": -282.2, "PBE0-D3(BJ)": -267.6, "r²SCAN-D4": -230.9, "range": "69.0 kJ/mol, 26% of their mean size", "signs": "agree"}, "entropy_at_298_K_J_mol_K": -102.6, "parting": ["Ir–F 2.20 Å, order 0.18", "Al–H 5.32 Å, order 0.00"], "forming": ["Ir–H 3.85 Å, order 0.00", "Al–F 1.78 Å, order 0.71"], "other_bonds_between_the_two": ["F–Al 1.88 Å, order 0.52"], "charge_on_the_first_reactants_atoms_e": -0.12, "spin_on_them": 2.02}]}], "rates": {"whole_spin": "quartet", "caution": "Some of these results are doubtful; see the notes after them.", "°C": [100, 200, 300, 400], "log10_rate_constant_cm3_per_molecule_and_s": {"ωB97M-V": [-9.4, -9.3, -9.3, -9.2], "PW6B95-D3(BJ)": [-9.4, -9.3, -9.3, -9.2], "PBE0-D3(BJ)": [-9.4, -9.3, -9.3, -9.2], "r²SCAN-D4": [-9.4, -9.3, -9.3, -9.2], "CCSD(T)": [-9.4, -9.3, -9.3, -9.2], "range": [0.0, 0.0, 0.0, 0.0]}, "ωB97M-V_log10_chance_per_collision": [0.0, 0.0, 0.0, 0.0], "ωB97M-V_limited_at_300_°C_by": "the reactants' meeting, so this is only a ceiling, and the need to line up can make the real rate far lower", "ωB97M-V_tunnelling_factor_at_the_highest_saddle": [1.0, 1.0, 1.0, 1.0], "notes_on_the_results": {"caution": ["The doublet path has no rate, and may lie lower."]}}, "doubts": ["An open 5d shell has strong spin–orbit coupling, which is left out, and can move these energies by tens of kJ/mol.", "Some of these results are doubtful; see the notes after them."], "notes_on_the_results": {"doubts": ["In ωB97X-D3(BJ) IrH2F4 has a quartet form at least 32 kJ/mol lower, in which a new H–H bond has formed and a ligand has left the Ir, so it may not last.", "The rate is the quartet path's, which the products in their lowest spins can reach only by a change of spin. That crossing wasn't calculated, and can make it far slower, unless they can first form in that spin at little cost.", "Its highest saddle lies below the free reactants in electronic energy, where transition-state theory overstates the rate.", "The doublet path has no rate, and may lie lower."]}, "run_times": ["search over shapes, conformers and spins, with the learned potential OrbMol-v2, 4 runs (4 to 7 atoms): 10 to 36 s each on 4 vCPUs (AMD EPYC, Intel Xeon).", "ωB97X-D3(BJ) relaxations and vibrations, and single points in four functionals, in PySCF, 2 runs (7 atoms): 4,571 to 5,098 s each on 16 vCPUs (AMD EPYC, Intel Xeon).", "ωB97X-D3(BJ) relaxations and vibrations, and single points in four functionals, in PySCF, 2 runs (4 atoms): 15 to 22 s each on 4 vCPUs (AMD EPYC).", "search for a reaction's path, with the learned potential OrbMol-v2, 3 runs (11 atoms): 245 to 326 s each on 16 vCPUs (AMD EPYC, Intel Xeon).", "ωB97X-D3(BJ) single points along a path, and a saddle search from its top, in PySCF (11 atoms): 6,728 s on 8 vCPUs (Intel Xeon).", "ωB97X-D3(BJ) single points along a path, in PySCF (11 atoms): 1,606 s on 8 vCPUs (AMD EPYC).", "ωB97X-D3(BJ) relaxation of a complex, its vibrations, and single points in four functionals, in PySCF, 2 runs (11 atoms): 1,540 to 1,635 s each on 8 vCPUs (AMD EPYC).", "CCSD(T) in a triple-zeta basis, and MP2 in that and a quadruple-zeta one, in PySCF (11 atoms): 9,358 s on 32 vCPUs (AMD EPYC).", "CCSD(T) in a triple-zeta basis, and MP2 in that and a quadruple-zeta one, in PySCF, 2 runs (7 atoms): 3,116 to 3,428 s each on 16 vCPUs (AMD EPYC).", "CCSD(T) in a triple-zeta basis, and MP2 in that and a quadruple-zeta one, in PySCF, 2 runs (4 atoms): 7 to 49 s each on 4 vCPUs (AMD EPYC)."]}